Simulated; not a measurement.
{"property": "binding of a point defect to a dislocation", "host": "Mo", "host_structure": "bcc", "dislocation": "1/2⟨111⟩ 71° mixed dislocation", "burgers_vector": "1/2⟨111⟩, 2.71 Å long", "line": "⟨111⟩", "glide_plane": "{110}", "defect": "interstitial C", "series": ["Interstitials at the 1/2⟨111⟩ 71° mixed dislocation in Mo, by defect", "Interstitial C at the dislocations of Mo, by dislocation", "Interstitial C at the 1/2⟨111⟩ 71° mixed dislocation in bcc elements, by host"], "definition": "The defect's energy in the perfect crystal less that at its best place found at the core, each over the same cell without it, so that a positive value means attraction. The defect is defined by the atoms added and removed, and may take any shape.", "cell": "A periodic cell of 609 atoms, 8.1 Å long along the line, has two straight dislocations of opposite sign. Each lies 22 Å from the nearest other, and the cell was strained to cancel its mean normal stresses across the line, which leaves shear stresses of up to 0.6 GPa. One dislocation takes the defect.", "method": "Plane-wave PAW DFT in our DFT code, at 0 K, with no vibrations or spin–orbit coupling. Every run has a cutoff of 330 eV (the middle of its fade, and below the program's default for many elements) and Gaussian smearing of 0.25 eV. PBEsol relaxed the structures, at its own lattice. The values in r²SCAN and RPBE are single points on those, scaled to each one's own volume. Each supercell's energy follows our DFT code's search for lower electronic states, magnetic ones included. The reference is a perfect supercell of 216 atoms with the same length along the line. Forces are under 0.02 eV/Å, with the atoms over 11 Å across the line from the defect held, on a 1×1×2 k-mesh that is shifted by a quarter step. Half-shifted meshes of 2×2×8 and 3×3×8 in the two cells, run from the same moments with no new search, change PBEsol's binding by -0.05 eV, which is added to each method's value. They also decide between places within 0.08 eV.", "search": "At the core the learned potential PET-MAD made 88 relaxations, from unlike hollows and other places and from random leaps. DFT relaxed 4 structures: the lowest of those. The perfect crystal was searched likewise, with 1 in DFT.", "known_errors": "This kind of calculation narrowly missed its check against measurements. r²SCAN gave 9 of 13 bindings within a factor of 1.5 (median error 18%), while H in Al, N in Fe, O in Ta and Ag in Al were 36 to 70% too weak. Differences between like cases had 13 of 16 signs right, but a median error of 53%, where 50% was allowed. That covers only the hosts Al, Fe, Ni, Cu, Ag, Ta and W. In a test with embedded-atom potentials, this cell bound a vacancy 9% more strongly in W and 9% more strongly in Fe than a cell over twice as wide. In 5 DFT repeats, a line at least half as long again changed the binding by 0.015 eV (3%) on average. In 11 random cases, a search twice as wide and from another seed changed none by over 0.03 eV (3%). On nine bindings in Al, Cu, Mo and W, eight of them in smaller cells, r²SCAN in VASP differed by 0.012 eV (2%) on average, and by at most 0.035 eV (9%). On 27 in Al, Nb and Ta it differed by 0.029 eV (4%) on average, and most for Fe, whose moments differed too: by 0.12 eV (14%) in Ta, and by 0.23 eV in Nb, where our DFT code found no binding. In 58 tests of r²SCAN, PBEsol and RPBE on small cells, these settings gave forces within 0.5% of those at 600 eV with the default cores.", "binding_energy_eV": {"PBEsol": 1.62, "r²SCAN": 1.5, "RPBE": 1.39}, "agreement": "All find attraction. They span 0.23 eV, or 15% of their mean size.", "by_place": {"about": "PBEsol's binding at each unlike place that it relaxed, on the relaxations' mesh, plus the finer meshes' change of the best place's binding. So the other rows can be 0.1 eV off.", "columns": ["x from the core's middle (Å)", "y", "the clean site's volume (% over the crystal's)", "nearest atoms", "binding (eV)"], "rows": [[0.0, 1.6, 6.3, "7 Mo at 2.08–2.35 Å", 1.62], [-2.5, 0.9, 3.8, "6 Mo at 2.06–2.19 Å", 1.46], [0.0, 0.9, 4.5, "6 Mo at 2.04–2.22 Å", 1.35]]}, "structures_in_PBEsol": {"about": "Of the main states. Atoms are given in Å from the guest, with z along the line, and at the core y normal to {110}. The crystal's nearest neighbours are 2.71 Å apart. An interstitial's clean site is the six nearest atoms of the clean cell. A Löwdin charge depends on its basis, and suits only a comparison of the two places.", "clean_core": {"atoms_unlike_the_crystal's_by_common_neighbour_analysis_in_2.71_ang_of_line": {"other": 4}}, "at_the_core": {"ang_from_the_core's_middle": 1.6, "side": "away from the extra half-plane (stretched)", "clean_site's_Voronoi_volume_percent_over_the_crystal's": 6.3, "nearest_atoms": "7 Mo at 2.08–2.35 Å", "host_atoms_that_moved_over_0.3_bonds": 0, "Lowdin_charge_e": -0.76, "moment_added_to_the_cell_muB": 0.0, "atoms": ["C 0.00 0.00 0.00", "Mo -1.82 0.35 0.94", "Mo 1.82 0.36 -0.95", "Mo -1.29 0.39 -1.82", "Mo 1.33 0.39 1.81", "Mo 0.00 2.34 -0.01", "Mo 1.14 -2.00 0.41", "Mo -1.17 -2.00 -0.42", "Mo 1.13 -2.05 -2.32", "Mo -1.16 -2.06 2.31", "Mo -0.05 2.45 2.72", "Mo 0.05 2.45 -2.73", "Mo -2.78 2.51 -0.98", "Mo 2.77 2.52 0.97", "Mo 1.15 -2.03 3.12", "Mo -1.56 0.36 3.55", "Mo 1.57 0.36 -3.56", "Mo -1.18 -2.04 -3.13"]}, "in_the_perfect_crystal": {"nearest_atoms": "6 Mo at 1.95–2.15 Å", "host_atoms_that_moved_over_0.3_bonds": 0, "Lowdin_charge_e": -0.71, "moment_added_to_the_cell_muB": 0.0, "atoms": ["C 0.00 0.00 0.00", "Mo 0.79 1.38 1.13", "Mo -0.79 -1.38 -1.13", "Mo 0.63 1.09 -1.74", "Mo -0.63 -1.08 1.74", "Mo -1.86 1.08 0.00", "Mo 1.86 -1.08 0.00", "Mo -1.93 1.09 -2.72", "Mo 1.93 -1.09 2.72", "Mo 1.91 -1.13 -2.72", "Mo -1.91 1.13 2.72", "Mo -3.21 -1.13 0.87", "Mo 3.21 1.13 -0.87", "Mo 0.63 -3.35 0.87", "Mo -0.63 3.35 -0.87", "Mo -0.65 -1.12 -3.69", "Mo 0.65 1.12 3.69", "Mo -3.26 -1.13 -1.85", "Mo 0.65 -3.38 -1.85", "Mo 3.26 1.13 1.85", "Mo -0.65 3.38 1.85", "Mo -1.96 -3.39 -0.01", "Mo 1.96 3.39 0.01"]}}, "run_times": ["PBEsol relaxation of the host alone in the dipole's cell, with a search for lower electronic states, in our DFT code (609 atoms): 175 s on one H200.", "a search of a defect's sites and shapes, with the learned potential PET-MAD, 2 runs (216 to 609 atoms): 242 to 500 s each on 16 vCPUs (AMD EPYC).", "PBEsol relaxation of the defect in the dipole's cell, with a search for lower electronic states, in our DFT code, 4 runs (610 atoms): 166 to 200 s each on one H200.", "PBEsol single point of the host alone in the dipole's cell, on a finer mesh, in our DFT code (609 atoms): 94 s on one H100.", "PBEsol single point of the defect in the dipole's cell, on a finer mesh, in our DFT code (610 atoms): 84 s on one H200.", "r²SCAN single point of the defect in the dipole's cell, with a search for lower electronic states, in our DFT code (610 atoms): 260 s on one H200.", "r²SCAN single point of the host alone in the dipole's cell, with a search for lower electronic states, in our DFT code (609 atoms): 256 s on one H100.", "RPBE single point of the defect in the dipole's cell, with a search for lower electronic states, in our DFT code (610 atoms): 152 s on one H100.", "RPBE single point of the host alone in the dipole's cell, with a search for lower electronic states, in our DFT code (609 atoms): 140 s on one H200.", "PBEsol relaxation of the host alone in the perfect supercell, with a search for lower electronic states, in our DFT code (216 atoms): 694 s on 16 vCPUs (AMD EPYC).", "PBEsol relaxation of the defect in the perfect supercell, with a search for lower electronic states, in our DFT code (217 atoms): 846 s on 16 vCPUs (AMD EPYC).", "PBEsol single point of the host alone in the perfect supercell, on a finer mesh, in our DFT code (216 atoms): 24 s on one H100.", "PBEsol single point of the defect in the perfect supercell, on a finer mesh, in our DFT code (217 atoms): 28 s on one H200.", "r²SCAN single point of the defect in the perfect supercell, with a search for lower electronic states, in our DFT code (217 atoms): 1,231 s on 16 vCPUs (AMD EPYC).", "r²SCAN single point of the host alone in the perfect supercell, with a search for lower electronic states, in our DFT code (216 atoms): 1,395 s on 16 vCPUs (AMD EPYC).", "RPBE single point of the defect in the perfect supercell, with a search for lower electronic states, in our DFT code (217 atoms): 726 s on 16 vCPUs (AMD EPYC).", "RPBE single point of the host alone in the perfect supercell, with a search for lower electronic states, in our DFT code (216 atoms): 748 s on 16 vCPUs (AMD EPYC)."]}